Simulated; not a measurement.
{"subject": "Diffusion of H as an interstitial along the Σ11 (113)[1-10] symmetric tilt boundary of NiSi2 (fluorite)", "series": ["Interstitials diffusing along the Σ11 (113)[1-10] symmetric tilt boundary of NiSi2 (fluorite), in which the moving element changes", "Diffusion of H as an interstitial along grain boundaries of NiSi2 (fluorite), in which the boundary changes"], "method": "Plane-wave PAW r²SCAN, at a cutoff of 510 eV, with no spin–orbit coupling, zero-point energy, tunnelling or entropy. The periodic cell has 126 sites and one defect, 8.5 Å from its images. Its size is fixed, as are the atoms at its second boundary, 11.7 Å away. The perfect crystal's cell has 96 sites, and meshes that are about as dense. A learned potential proposed the defect's forms and the hops between them, some of several atoms at once, within about 4.5 Å of the boundary. An optimiser of ours then relaxed on r²SCAN's forces the forms that might be lowest, and the forms and saddles of the lowest routes, aiming at 0.03 eV/Å, on 5 k-points and with a Gaussian smearing of 0.25 eV. Those runs had no spin. Hops in which atoms pass from site to site in a ring round the cell, or that take an antisite about half its width from the rest of the defect, were left out. Each relaxed hop was traced from end to end, in steps that move no atom by more than about 0.7 Å, so a short one may have no points but its ends and its top. No frequencies were calculated. Each energy is a single point on 35 k-points, with a search for lower electronic states, extrapolated from a smearing of 0.15 eV. There the program solves a few k-points and interpolates to the rest, and the search's trials take a coarser mesh. The other methods are such single points on r²SCAN's deciding structures, on 35 k-points, scaled to their own volume of NiSi2: PBEsol (480 eV, lengths × 1.0007) and RPBE (480 eV, lengths × 1.0174). Lengths, charges and moments are r²SCAN's. A route is a chain of hops that carries H on without end, at least partly along the named direction, and its migration barrier is its highest point over that defect's lowest form. Each migration barrier counts from the lowest state in its own cell, so where the boundary binds the mover it can have a higher one than the crystal and still carry more.", "known_errors": "In random cases without a gap, a second search, twice as hard and on another potential, changed the easiest direction's value by 0.03 eV on average (2% of the mean value), and by over 0.1 eV in 4 of 32, and the other direction's by 0.02 eV on average (1% of the mean value), and by over 0.1 eV in 3 of 32. In tests, mostly of metals' grain boundaries, a new search in a cell of about twice the area changed the easiest direction's value by 0.15 eV on average (8% of the mean value), and by over 0.1 eV in 7 of 12, and the other direction's by 0.13 eV on average (6% of the mean value), and by over 0.1 eV in 3 of 11. One ordered boundary or interface at 0 K isn't a real one, which is more disordered and has many routes. ", "lab_check": "Too few measurements could be compared to pass or fail our migration barriers in conducting compounds. The mean error of r²SCAN was 1.56 eV for 3 loosely measured activation energies of guests in films of TiN (205% of their size, with all of ours too high). Such measurements disagree widely, and a film may have open gaps between its grains.", "clean_boundary": {"method": "r²SCAN", "crystal": "fluorite", "sigma": 11, "disorientation_deg": 50.48, "energy_J_m2": 0.734, "excess_volume_A": 0.31, "work_of_separation_J_m2": 2.15, "roomiest_hole_radius_A": 2.31, "roomiest_hole_radius_in_the_bulk_A": 2.33, "repeat_in_coincidence_cells": 1, "found_by": "A search of 2,707 trials on interatomic potentials, ranked by the learned PET-MAD, varied the grains' slide, the boundary's number of atoms and its repeat, at the crystal's composition. r²SCAN relaxed the lowest candidates, and this is the lowest of those that ended soundly, or the simplest that ties with it.", "parted_faces": "That work of separation is to the faces that its cut leaves. "}, "in_the_perfect_crystal": [{"defect": "H as an interstitial", "searched": {"PET-MAD": {"starts": 23, "forms": 2, "paths": 21}, "r²SCAN": {"forms": 2, "paths": 2, "further_tops_looked_at": 3}}, "forms": [{"form": "A", "H": {"neighbours_A": {"Si": [1.77]}, "next_atom_beyond_those_A": 2.24, "Voronoi_volume_A3": 9.3, "Bader_charge_e": -0.55}, "over_the_lowest_form_eV": {"r²SCAN": 0.0}}, {"form": "B", "H": {"neighbours_A": {"Ni": [1.57], "Si": [1.64, 1.64]}, "next_atom_beyond_those_A": 2.31, "Voronoi_volume_A3": 9.8, "Bader_charge_e": -0.72}, "over_the_lowest_form_eV": {"r²SCAN": 0.21}}], "main_hops": [{"hop": 1, "between_forms": ["B", "B"], "atoms_that_move_A": [["H", 2.16]], "H_at_the_top": {"neighbours_A": {"Ni": [1.48], "Si": [1.91, 1.96, 2.1, 2.15]}, "next_atom_beyond_those_A": 2.81, "Voronoi_volume_A3": 9.0, "Bader_charge_e": -0.34}, "top_over_its_two_ends_eV": {"r²SCAN": [0.02, 0.02]}, "top_over_the_lowest_form_eV": {"r²SCAN": 0.23}}, {"hop": 2, "between_forms": ["B", "B"], "atoms_that_move_A": [["H", 0.73]], "H_at_the_top": {"neighbours_A": {"Si": [1.62, 1.62], "Ni": [1.86, 1.86]}, "next_atom_beyond_those_A": 3.01, "Voronoi_volume_A3": 9.7, "Bader_charge_e": -0.67}, "top_over_its_two_ends_eV": {"r²SCAN": [0.06, 0.06]}, "top_over_the_lowest_form_eV": {"r²SCAN": 0.28}}], "lowest_route_in_any_direction": {"hops_in_a_repeat": 3, "repeat_A": 3.8, "highest_hop": 2, "migration_barrier_eV": {"r²SCAN": 0.28, "PBEsol": 0.41, "RPBE": 0.18}}}], "at_the_boundary": [{"defect": "H as an interstitial", "searched": {"PET-MAD": {"starts": 83, "forms": 27, "paths": 224}, "r²SCAN": {"forms": 6, "paths": 6, "further_tops_looked_at": 14}}, "forms": [{"form": "A", "H": {"height_A": 0.0, "neighbours_A": {"Si": [1.51]}, "next_atom_beyond_those_A": 2.43, "Voronoi_volume_A3": 11.8, "Bader_charge_e": -0.65}, "over_the_lowest_form_eV": {"r²SCAN": 0.0}}, {"form": "B", "H": {"height_A": 1.79, "neighbours_A": {"Ni": [1.56], "Si": [1.66]}, "next_atom_beyond_those_A": 2.03, "Voronoi_volume_A3": 10.4, "Bader_charge_e": -0.47}, "over_the_lowest_form_eV": {"r²SCAN": 0.25}}, {"form": "C", "H": {"height_A": 1.56, "neighbours_A": {"Ni": [1.53], "Si": [1.67]}, "next_atom_beyond_those_A": 2.3, "Voronoi_volume_A3": 10.4, "Bader_charge_e": -0.49}, "over_the_lowest_form_eV": {"r²SCAN": 0.32}}, {"form": "D", "H": {"height_A": 1.26, "neighbours_A": {"Ni": [1.52], "Si": [1.8]}, "next_atom_beyond_those_A": 2.15, "Voronoi_volume_A3": 11.1, "Bader_charge_e": -0.33}, "atoms_between_sites": ["H", "Si"], "host_atoms_well_off_their_sites": 1, "over_the_lowest_form_eV": {"r²SCAN": 0.36}}, {"form": "E", "H": {"height_A": 0.04, "neighbours_A": {"Si": [1.61], "Ni": [1.61]}, "next_atom_beyond_those_A": 2.14, "Voronoi_volume_A3": 10.0, "Bader_charge_e": -0.55}, "over_the_lowest_form_eV": {"r²SCAN": 0.49}}], "main_hops": [{"hop": 1, "between_forms": ["D", "B"], "atoms_that_move_A": [["H", 1.02]], "H_at_the_top": {"height_A": 1.35, "neighbours_A": {"Ni": [1.5]}, "next_atom_beyond_those_A": 1.88, "Voronoi_volume_A3": 11.1, "Bader_charge_e": -0.26}, "top_over_its_two_ends_eV": {"r²SCAN": [0.0, 0.11]}, "top_over_the_lowest_form_eV": {"r²SCAN": 0.36}}, {"hop": 2, "between_forms": ["C", "B"], "atoms_that_move_A": [["H", 1.36]], "H_at_the_top": {"height_A": 1.84, "neighbours_A": {"Si": [1.62, 2.16], "Ni": [1.76, 1.94]}, "next_atom_beyond_those_A": 2.55, "Voronoi_volume_A3": 10.4, "Bader_charge_e": -0.45}, "top_over_its_two_ends_eV": {"r²SCAN": [0.04, 0.11]}, "top_over_the_lowest_form_eV": {"r²SCAN": 0.36}}, {"hop": 3, "between_forms": ["C", "D"], "atoms_that_move_A": [["H", 2.08], ["Si", 0.82]], "H_at_the_top": {"height_A": 1.0, "neighbours_A": {"Ni": [1.55], "Si": [1.57]}, "next_atom_beyond_those_A": 2.19, "Voronoi_volume_A3": 10.7, "Bader_charge_e": -0.59}, "top_over_its_two_ends_eV": {"r²SCAN": [0.19, 0.15]}, "top_over_the_lowest_form_eV": {"r²SCAN": 0.51}}, {"hop": 4, "between_forms": ["E", "C"], "atoms_that_move_A": [["H", 1.63]], "H_at_the_top": {"height_A": 0.93, "neighbours_A": {"Si": [1.63, 1.94], "Ni": [1.92, 2.04]}, "next_atom_beyond_those_A": 2.62, "Voronoi_volume_A3": 10.1, "Bader_charge_e": -0.47}, "top_over_its_two_ends_eV": {"r²SCAN": [0.14, 0.31]}, "top_over_the_lowest_form_eV": {"r²SCAN": 0.62}}, {"hop": 5, "between_forms": ["A", "B"], "atoms_that_move_A": [["H", 2.72]], "H_at_the_top": {"height_A": 0.56, "neighbours_A": {"Si": [1.61]}, "next_atom_beyond_those_A": 2.04, "Voronoi_volume_A3": 12.0, "Bader_charge_e": -0.58}, "top_over_its_two_ends_eV": {"r²SCAN": [0.62, 0.37]}, "top_over_the_lowest_form_eV": {"r²SCAN": 0.62}}, {"hop": 6, "between_forms": ["E", "A"], "atoms_that_move_A": [["H", 3.42]], "H_at_the_top": {"height_A": 0.0, "neighbours_A": {"Ni": [1.55], "Si": [1.72, 1.73]}, "next_atom_beyond_those_A": 2.48, "Voronoi_volume_A3": 10.2, "Bader_charge_e": -0.62}, "top_over_its_two_ends_eV": {"r²SCAN": [0.44, 0.92]}, "top_over_the_lowest_form_eV": {"r²SCAN": 0.92}}], "lowest_route_along_[1-10]": {"hops_in_a_repeat": 3, "repeat_A": {"[1-10]": 3.81, "[33-2]": 0.0}, "highest_hop": 3, "migration_barrier_eV": {"r²SCAN": 0.51, "PBEsol": 0.6, "RPBE": 0.51}}, "lowest_route_along_[33-2]": {"hops_in_a_repeat": 4, "repeat_A": {"[1-10]": 1.9, "[33-2]": 6.32}, "highest_hop": 6, "migration_barrier_eV": {"r²SCAN": 0.92, "PBEsol": 0.94, "RPBE": 0.86}}}], "result": {"in the perfect crystal": {"migration_barrier_eV": {"r²SCAN": 0.28, "PBEsol": 0.41, "RPBE": 0.18}}, "along [1-10]": {"migration_barrier_eV": {"r²SCAN": 0.51, "PBEsol": 0.6, "RPBE": 0.51}}, "along [33-2]": {"migration_barrier_eV": {"r²SCAN": 0.92, "PBEsol": 0.94, "RPBE": 0.86}}, "segregation_energy_eV_negative_if_bound": {"r²SCAN": -1.21, "PBEsol": -1.02, "RPBE": -1.11}, "easiest_top_over_the_lowest_state_in_the_perfect_crystal_eV": {"r²SCAN": -0.7, "PBEsol": -0.42, "RPBE": -0.6}, "easiest_direction_less_the_perfect_crystal_eV": {"r²SCAN": 0.23, "PBEsol": 0.19, "RPBE": 0.34}, "agreement": "The methods agree on the sign. In r²SCAN, PBEsol and RPBE the migration barrier is higher along the boundary. They span 0.15 eV, or 44% of the largest.", "with_the_segregation_energy_counted": {"about": "That difference plus the segregation energy is the change in the activation energy of the flux that this defect carries, while it's dilute and in equilibrium with the perfect crystal. A strongly bound one soon fills its sites, and then gains less. Another defect may carry more.", "easiest_direction_less_the_perfect_crystal_eV": {"r²SCAN": -0.98, "PBEsol": -0.82, "RPBE": -0.77}, "agreement": "The methods agree on the sign. In r²SCAN, PBEsol and RPBE that flux has a lower activation energy along the boundary. They span 0.21 eV, or 21% of the largest."}, "log10_rates": {"about": "The common logarithm of (kT/h) exp(−E/kT), per second, with that migration barrier as E. The prefactor is assumed, and entropies and correlation are left out, so it may be off by a few powers of ten. It's for a defect that is already there.", "at_100_C": {"easiest direction": {"r²SCAN": 6.0, "PBEsol": 4.8, "RPBE": 6.0, "spread": 1.2}, "perfect crystal": {"r²SCAN": 9.1, "PBEsol": 7.4, "RPBE": 10.5, "spread": 3.1}}, "at_400_C": {"easiest direction": {"r²SCAN": 9.3, "PBEsol": 8.7, "RPBE": 9.3, "spread": 0.6}, "perfect crystal": {"r²SCAN": 11.1, "PBEsol": 10.1, "RPBE": 11.8, "spread": 1.7}}}}, "structures": {"of": "H as an interstitial, at the boundary, relaxed in r²SCAN", "cell_A": [[5.7128, -6.3158, 0.0], [5.7128, 6.3158, 0.0], [0.0, 0.0, 23.3645]], "boundary_at_z_A": 11.68, "symbols": "Si Ni Si Si Ni Ni Si Si Ni Si Si Ni Ni Si Si Ni Si Si Ni Ni Si Si Si Ni Si Si Ni Si Si Ni Si Si Ni Si Si Ni Si Si Si Ni Si Ni Si Si Ni Si Si Ni Si Si Ni Si Si Ni Si Si Si Si Ni Si Si Ni Si Si Ni Si Si Ni Si Si Ni Si Si Si Ni Si Ni Si Si Ni Si Si Ni Si Si Ni Si Si Ni Si Si Si Si Ni Si Si Ni Si Si Ni Si Si Ni Si Si Ni Si Si Si Ni Si Ni Si Si Ni Si Si Ni Si Si Ni Si Si Ni Si Si H", "lowest_form_A": [[1.29, 2.95, 0.0], [1.74, 0.5, 0.0], [3.23, 4.45, 0.0], [5.58, 6.23, 1.33], [1.96, 3.96, 1.94], [1.96, 3.96, 21.42], [5.58, 6.23, 22.03], [5.1, 2.95, 0.0], [5.55, 0.5, 0.0], [7.04, 4.45, 0.0], [9.38, 6.23, 1.33], [5.77, 3.96, 1.94], [5.77, 3.96, 21.42], [9.38, 6.23, 22.03], [8.91, 2.95, 0.0], [9.36, 0.5, 0.0], [10.85, 4.45, 0.0], [13.19, 6.23, 1.33], [9.58, 3.96, 1.94], [9.58, 3.96, 21.42], [13.19, 6.23, 22.03], [1.86, 1.62, 2.09], [3.84, 3.44, 3.06], [3.78, 1.08, 3.35], [1.91, 5.13, 3.87], [1.89, 0.54, 4.58], [3.82, 4.6, 5.15], [3.8, 2.29, 5.36], [1.92, 4.03, 6.34], [1.9, 1.72, 6.56], [3.82, 5.78, 7.12], [3.81, 1.19, 7.84], [1.92, 5.22, 8.34], [1.89, 2.87, 8.65], [3.84, 4.72, 9.63], [3.8, 2.37, 9.78], [0.09, 0.11, 10.36], [2.48, 1.84, 11.68], [4.51, 3.4, 11.68], [3.87, 5.95, 11.68], [0.09, 0.11, 13.0], [3.8, 2.37, 13.58], [3.84, 4.72, 13.74], [1.89, 2.87, 14.72], [1.92, 5.22, 15.03], [3.81, 1.19, 15.52], [3.82, 5.78, 16.25], [1.9, 1.72, 16.81], [1.92, 4.03, 17.03], [3.8, 2.29, 18.01], [3.82, 4.6, 18.22], [1.89, 0.54, 18.78], [1.91, 5.13, 19.5], [3.79, 1.08, 20.02], [3.84, 3.44, 20.3], [1.86, 1.62, 21.27], [5.67, 1.62, 2.09], [7.65, 3.44, 3.06], [7.6, 1.08, 3.35], [5.72, 5.13, 3.86], [5.7, 0.53, 4.57], [7.62, 4.6, 5.15], [7.6, 2.29, 5.35], [5.72, 4.03, 6.33], [5.7, 1.71, 6.54], [7.62, 5.78, 7.12], [7.61, 1.18, 7.82], [5.72, 5.24, 8.34], [5.68, 2.9, 8.61], [7.63, 4.69, 9.6], [7.54, 2.35, 9.74], [3.93, 0.06, 10.36], [6.26, 1.7, 11.68], [8.16, 3.37, 11.68], [7.74, 5.82, 11.68], [3.92, 0.06, 13.0], [7.54, 2.35, 13.63], [7.63, 4.68, 13.77], [5.68, 2.89, 14.75], [5.72, 5.24, 15.02], [7.61, 1.18, 15.54], [7.62, 5.78, 16.25], [5.7, 1.71, 16.82], [5.72, 4.03, 17.03], [7.6, 2.29, 18.01], [7.62, 4.6, 18.22], [5.7, 0.53, 18.79], [5.72, 5.13, 19.5], [7.6, 1.08, 20.02], [7.64, 3.44, 20.3], [5.67, 1.62, 21.27], [9.48, 1.62, 2.09], [11.46, 3.44, 3.06], [11.41, 1.08, 3.36], [9.52, 5.13, 3.87], [9.51, 0.54, 4.57], [11.43, 4.6, 5.15], [11.42, 2.29, 5.36], [9.53, 4.03, 6.34], [9.51, 1.72, 6.54], [11.43, 5.78, 7.12], [11.42, 1.18, 7.82], [9.53, 5.24, 8.34], [9.48, 2.88, 8.63], [11.45, 4.67, 9.58], [11.36, 2.35, 9.73], [7.71, 0.08, 10.34], [10.05, 1.93, 11.68], [12.04, 3.34, 11.68], [11.56, 5.71, 11.68], [7.71, 0.08, 13.02], [11.36, 2.35, 13.63], [11.45, 4.66, 13.78], [9.48, 2.88, 14.74], [9.53, 5.23, 15.03], [11.42, 1.18, 15.55], [11.43, 5.78, 16.25], [9.51, 1.72, 16.82], [9.53, 4.03, 17.03], [11.42, 2.29, 18.0], [11.44, 4.6, 18.22], [9.51, 0.54, 18.79], [9.52, 5.13, 19.5], [11.41, 1.09, 20.01], [11.46, 3.44, 20.3], [9.48, 1.62, 21.27], [0.14, -2.22, 11.68]], "top_of_the_easiest_route_A": [[1.29, 2.95, 0.0], [1.74, 0.5, 0.0], [3.23, 4.45, 0.0], [5.58, 6.23, 1.33], [1.96, 3.96, 1.94], [1.96, 3.96, 21.42], [5.58, 6.23, 22.03], [5.1, 2.95, 0.0], [5.55, 0.5, 0.0], [7.04, 4.45, 0.0], [9.38, 6.23, 1.33], [5.77, 3.96, 1.94], [5.77, 3.96, 21.42], [9.38, 6.23, 22.03], [8.91, 2.95, 0.0], [9.36, 0.5, 0.0], [10.85, 4.45, 0.0], [13.19, 6.23, 1.33], [9.58, 3.96, 1.94], [9.58, 3.96, 21.42], [13.19, 6.23, 22.03], [1.86, 1.63, 2.08], [3.84, 3.45, 3.06], [3.78, 1.1, 3.34], [1.9, 5.14, 3.86], [1.88, 0.55, 4.55], [3.81, 4.62, 5.14], [3.78, 2.31, 5.34], [1.9, 4.06, 6.32], [1.86, 1.75, 6.5], [3.8, 5.81, 7.1], [3.78, 1.22, 7.76], [1.9, 5.28, 8.32], [1.84, 2.91, 8.59], [3.82, 4.77, 9.6], [3.77, 2.5, 9.61], [0.11, 0.1, 10.35], [2.04, 1.79, 12.37], [4.25, 3.33, 11.67], [3.94, 5.85, 11.7], [0.08, 0.04, 13.02], [3.76, 2.34, 13.69], [3.84, 4.68, 13.78], [1.88, 2.88, 14.8], [1.92, 5.21, 15.04], [3.83, 1.16, 15.6], [3.82, 5.77, 16.27], [1.9, 1.71, 16.82], [1.92, 4.02, 17.07], [3.8, 2.28, 18.02], [3.82, 4.59, 18.23], [1.9, 0.53, 18.8], [1.91, 5.13, 19.51], [3.79, 1.08, 20.02], [3.84, 3.43, 20.31], [1.87, 1.62, 21.28], [5.67, 1.63, 2.08], [7.65, 3.45, 3.06], [7.6, 1.09, 3.34], [5.71, 5.14, 3.85], [5.7, 0.55, 4.55], [7.62, 4.62, 5.14], [7.6, 2.31, 5.33], [5.72, 4.06, 6.32], [5.7, 1.74, 6.5], [7.61, 5.82, 7.1], [7.59, 1.22, 7.81], [5.71, 5.28, 8.32], [5.7, 2.92, 8.56], [7.59, 4.69, 9.59], [7.52, 2.37, 9.75], [3.88, -0.16, 10.46], [6.25, 1.89, 11.75], [8.19, 3.37, 11.7], [7.73, 5.8, 11.75], [3.95, 0.07, 13.04], [7.56, 2.35, 13.65], [7.65, 4.66, 13.82], [5.7, 2.88, 14.77], [5.72, 5.23, 15.05], [7.62, 1.17, 15.56], [7.63, 5.77, 16.26], [5.72, 1.71, 16.84], [5.73, 4.02, 17.05], [7.62, 2.29, 18.02], [7.63, 4.6, 18.23], [5.71, 0.52, 18.81], [5.72, 5.13, 19.51], [7.6, 1.08, 20.02], [7.65, 3.43, 20.31], [5.68, 1.62, 21.28], [9.48, 1.63, 2.08], [11.45, 3.45, 3.06], [11.39, 1.09, 3.34], [9.52, 5.14, 3.85], [9.5, 0.56, 4.57], [11.42, 4.62, 5.14], [11.39, 2.31, 5.33], [9.52, 4.06, 6.34], [9.49, 1.75, 6.54], [11.41, 5.82, 7.1], [11.4, 1.22, 7.8], [9.51, 5.27, 8.35], [9.47, 2.9, 8.62], [11.46, 4.72, 9.55], [11.36, 2.38, 9.74], [7.72, 0.12, 10.36], [10.06, 1.89, 11.67], [11.96, 3.45, 11.65], [11.58, 5.8, 11.71], [7.74, 0.1, 13.03], [11.43, 2.31, 13.61], [11.46, 4.68, 13.8], [9.52, 2.86, 14.74], [9.55, 5.2, 15.04], [11.42, 1.17, 15.57], [11.44, 5.77, 16.27], [9.52, 1.71, 16.82], [9.54, 4.01, 17.05], [11.42, 2.28, 18.02], [11.44, 4.59, 18.23], [9.51, 0.53, 18.8], [9.53, 5.13, 19.51], [11.41, 1.08, 20.02], [11.46, 3.43, 20.31], [9.49, 1.62, 21.28], [3.96, 1.4, 10.68]]}, "run_times": ["search for forms and paths on the learned potential PET-MAD (127 atoms): 5,008 s on 16 vCPUs (AMD EPYC).", "r²SCAN relaxations of forms, paths and saddles in the DFT code, 22 runs (97 to 127 atoms): 124 to 1,585 s each on 8 vCPUs (AMD EPYC, Intel Xeon).", "search for forms and paths on the learned potential PET-MAD, 9 runs (97 to 127 atoms): 3 to 1,457 s each on 8 vCPUs (AMD EPYC, Intel Xeon).", "r²SCAN single point, with a search for lower electronic states, in the DFT code, 11 runs (127 atoms): 29 to 36 s each on one H100.", "PBEsol stresses of the perfect crystal, for its lattice, in the DFT code (3 atoms): 6 s on 16 vCPUs (AMD EPYC).", "PBEsol single point, with a search for lower electronic states, in the DFT code, 3 runs (127 atoms): 19 to 22 s each on one H100.", "RPBE stresses of the perfect crystal, for its lattice, in the DFT code (3 atoms): 6 s on 16 vCPUs (AMD EPYC).", "RPBE single point, with a search for lower electronic states, in the DFT code, 3 runs (127 atoms): 19 to 24 s each on one H100.", "r²SCAN single point, with a search for lower electronic states, in the DFT code (126 atoms): 353 s on 16 vCPUs (AMD EPYC).", "PBEsol single point, with a search for lower electronic states, in the DFT code (126 atoms): 202 s on 16 vCPUs (AMD EPYC).", "RPBE single point, with a search for lower electronic states, in the DFT code (126 atoms): 195 s on 16 vCPUs (Intel Xeon).", "r²SCAN single point, with a search for lower electronic states, in the DFT code, 5 runs (96 to 97 atoms): 412 to 1,308 s each on 8 vCPUs (AMD EPYC, AMD EPYC 9755, Intel Xeon).", "PBEsol single point, with a search for lower electronic states, in the DFT code, 4 runs (96 to 97 atoms): 225 to 415 s each on 8 vCPUs (AMD EPYC, Intel Xeon).", "RPBE single point, with a search for lower electronic states, in the DFT code, 4 runs (96 to 97 atoms): 290 to 588 s each on 8 vCPUs (AMD EPYC, Intel Xeon)."]}